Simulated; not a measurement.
{"formula": "Cd2GeP4", "space_group": "Pnma", "property": "Seebeck coefficient against doping and temperature", "of": {"carriers": "electrons"}, "method": {"name": "Boltzmann equation at a constant relaxation time, on r²SCAN's bands with spin–orbit coupling", "program": "The DFT code and BoltzTraP2 26.3.1", "known_error": "In our tests on 18 doped crystals with gaps under 1 eV in r²SCAN, it missed 76 measured coefficients by 24 μV/K in the median, and nine in ten by under 100. Our checks add no k-points between the lines that a note describes, so a value can occasionally be off by several times what they show, above all where many bands cross near an edge, as in a supercell."}, "notes": ["Each mass is that of one parabolic band with as many electrons and the same conductivity or Seebeck coefficient. Those are of the electrons alone, and count the undoped crystal's own among them.", "The values without an axis are for grains of all orientations side by side.", "While one sign of carrier conducts, the coefficient depends on how the relaxation time changes with energy, and not on its length. The second set of values has scattering in proportion to the density of states, which in doped crystals missed measurements by more, nearly always falling short, and sometimes had the wrong sign.", "The highest power factor is sought among the dopings of 10¹⁷ to 10²¹ per cm³ that give the coefficient the carriers' own sign, and leave the Fermi level within 0.5 eV of the gap.", "Doping only moves the Fermi level in the static crystal's bands, which is crude at 10²¹ per cm³. Phonon drag and polarons are left out, and whether the crystal can be so doped or so heated isn't calculated."], "caution": "Some of these results are doubtful; see the notes after them.", "values": {"net_doping_per_cm3": [1e+18, 1e+19, 1e+20, 1e+21], "seebeck_coefficient_microvolt_per_K": {"300 K": [-496, -304, -139, -24], "600 K": [-596, -399, -209, -57], "900 K": [-440, -446, -255, -90]}, "seebeck_coefficient_with_scattering_by_density_of_states_microvolt_per_K": {"300 K": [-402, -213, -86, -8], "600 K": [-522, -327, -151, -17], "900 K": [-375, -382, -196, -35]}, "seebeck_coefficient_by_axis_microvolt_per_K": {"a": {"300 K": [-479, -287, -122, -9], "600 K": [-571, -374, -184, -38], "900 K": [-243, -415, -228, -72]}, "b": {"300 K": [-503, -311, -143, -28], "600 K": [-604, -406, -216, -60], "900 K": [-576, -455, -262, -91]}, "c": {"300 K": [-511, -320, -154, -26], "600 K": [-612, -416, -224, -61], "900 K": [-386, -459, -269, -102]}}, "conductivity_over_relaxation_time_1e18_per_ohm_m_s": {"300 K": [0.069, 0.68, 6.4, 41], "600 K": [0.06, 0.59, 5.7, 39], "900 K": [0.074, 0.51, 4.9, 36]}, "conductivity_over_relaxation_time_by_axis_1e18_per_ohm_m_s": {"a": {"300 K": [0.069, 0.67, 5.7, 22], "600 K": [0.051, 0.5, 4.5, 21], "900 K": [0.065, 0.39, 3.5, 20]}, "b": {"300 K": [0.1, 1.0, 10, 75], "600 K": [0.096, 0.96, 9.3, 71], "900 K": [0.11, 0.86, 8.3, 65]}, "c": {"300 K": [0.032, 0.32, 3.3, 27], "600 K": [0.032, 0.32, 3.2, 25], "900 K": [0.046, 0.3, 2.9, 24]}}, "undoped_seebeck_coefficient_microvolt_per_K": {"600 K": -170, "900 K": -87}, "undoped_seebeck_coefficient_with_scattering_by_density_of_states_microvolt_per_K": {"600 K": -109, "900 K": -44}, "undoped_seebeck_coefficient_by_axis_microvolt_per_K": {"a": {"600 K": null, "900 K": 208}, "b": {"600 K": -652, "900 K": -452}, "c": {"600 K": null, "900 K": 22}}, "undoped_conductivity_over_relaxation_time_1e18_per_ohm_m_s": {"600 K": 0.0017, "900 K": 0.051}, "undoped_conductivity_over_relaxation_time_by_axis_1e18_per_ohm_m_s": {"a": {"600 K": 0.0019, "900 K": 0.059}, "b": {"600 K": 0.0019, "900 K": 0.058}, "c": {"600 K": 0.0012, "900 K": 0.036}}, "undoped_carriers_of_each_sign_per_cm3": {"600 K": 1.6e+16, "900 K": 5.6e+17}, "fermi_level_above_the_conduction_band_bottom_eV": {"300 K": [-0.07, -0.01, 0.07, 0.28], "600 K": [-0.22, -0.1, 0.03, 0.27], "900 K": [-0.37, -0.21, -0.02, 0.25]}, "conductivity_mass_in_electron_masses": {"300 K": [0.41, 0.41, 0.44, 0.68], "600 K": [0.47, 0.48, 0.5, 0.72], "900 K": [0.55, 0.55, 0.57, 0.78]}, "seebeck_mass_in_electron_masses": {"300 K": [1.0, 1.1, 1.2, 0.81], "600 K": [1.1, 1.1, 1.1, 0.96], "900 K": [1.1, 1.1, 1.1, 1.1]}, "highest_power_factor_over_relaxation_time_1e10_W_per_m_K2_s": {"300 K": 12, "600 K": 27, "900 K": 39}, "doping_at_that_power_factor_per_cm3": {"300 K": 1e+20, "600 K": 2e+20, "900 K": 3e+20}, "seebeck_coefficient_at_that_power_factor_microvolt_per_K": {"300 K": -136, "600 K": -162, "900 K": -170}, "gap_of_these_bands_eV": 0.86}, "structure": {"cell": {"a": 7.056, "b": 7.043, "c": 12.35}, "sites": [["Cd", "8d", 0.0914, 0.0185, 0.1331], ["Ge", "4c", 0.418, 0.25, 0.9206], ["P", "4c", 0.0959, 0.25, 0.4168], ["P", "4c", 0.0992, 0.25, 0.9621], ["P", "8d", 0.0433, 0.5151, 0.6708]], "relaxed_in": "r²SCAN", "starting_structure": "a guess, made by putting other elements into another crystal's structure, and relaxing or resizing it with learned potentials"}, "ground_state": {"method": "r²SCAN", "program": "dft", "energy_above_hull_meV_per_atom": 31, "magnetic_order": "none"}, "notes_on_the_results": {"notes": ["The undoped crystal's own electrons and holes change the coefficient by 10 μV/K or more up to 10¹⁸ per cm³ at 900 K, and the second set's often at heavier doping and lower temperature too. Those values hang on the gap, and on giving electrons and holes the same relaxation time. r²SCAN usually makes a gap too narrow. HSE06 gives these bands a gap of 1.26 eV.", "The bands have a gap of 0.86 eV, against a gap of 0.86 eV without spin–orbit coupling.", "The sums count the calculated bands' states within 1.2 eV of the band edges, with BoltzTraP2's limit on the Fermi function's argument (fd._FD_XMAX) set to 60. For the second set, our script finds the mean squared velocity at each energy in bins of 0.005 meV, on up to eight randomly shifted k-meshes.", "BoltzTraP2 interpolated the bands from 897 k-points that symmetry leaves distinct, and misses further points near the edges by about 2 meV. The crystal's lattice planes lie up to 12.4 Å apart, so each k-point near a band edge was put on a line of 16 across the zone, at right angles to those planes. As a check, the sums were repeated with lines of half as many, and with a Fourier series that is smoother from one line to the next, each time with other random shifts. That changes the given tables of Seebeck coefficients and conductivities by 5% or less, with a coefficient's size taken as at least 86 μV/K and at most 500. Any that it changes by over 5%, or doesn't give, is null, as is an axis's coefficient wherever its conductivity is. So is any mass or power factor that rests on one, or itself changes by over 10%, or whose best doping isn't settled.", "The undoped values hang on the gap, and the coefficient above all on the assumption that electrons and holes have the same relaxation time. At 600 K they hold only for a perfect crystal, since a real one's defects can outnumber so few carriers. At 300 K so few carriers cross the gap that they aren't given.", "The remaining notes are on the crystal's structure and ground state.", "At its size, the gap in r²SCAN is typically 20 to 40% too narrow, by our tests, and can be under half the real one."]}, "run_times": {"this_property": ["r²SCAN+SOC single point with band energies, 5 runs (28 atoms, 36 k-points): from 35 s (bands at 22 k-points) to 4.8 min (bands at 100 k-points) on 16 vCPUs, summing to 12 min.", "r²SCAN+SOC single point with band energies, 5 runs (28 atoms, 36 k-points): from 2.2 min (bands at 120 k-points) to 8.7 min (bands at 121 k-points) on 16 vCPUs (Intel Xeon), summing to 28 min.", "BoltzTraP2, band interpolation and Boltzmann transport, 3 runs (28 atoms, 15 bands): from 15 s to 20 s (both of those: 897 irreducible k-points) on 4 vCPUs (AMD EPYC), summing to 51 s.", "Together these used 11 vCPU-hours."]}}